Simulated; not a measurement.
{"series": "Competing phases: perovskite CaTiO₃ with 4 M for Ca and 4 Al for Ti in 8 formula units, with its cations in a quasi-random order, stress-free", "what_changes": "M", "about": "These values are gathered from the members' own records, and the series may have further members that aren't given here. A pair of members is compared in the methods that have both. The methods disagree on it if two put it in opposite orders, each by more than any stated margin, and it's otherwise too close to tell if one is within that margin. Signs are counted likewise. A percentage is null where the mean size is within the margin. Agreement between methods doesn't show that they're right.", "quantities": [{"quantity": "its energy over the compounds into which it could split, in meV per formula unit", "methods_and_checks": ["DFT in VASP at 0 K, in small ordered cells, from structures that the learned potential PET-MAD proposed. Each functional has its own relaxations, but for HSE06, which is on the r²SCAN+rVV10 structures. For such cells it has no check against measurements. A doped cell is one arrangement in one shape of cell, either of which can decide the sign of a change."], "members": [{"member": "La", "note": "As the cell repeats, its added La and Al atoms form an endless network of sites under 4 Å apart. ", "r²SCAN+rVV10": 82.5, "PBEsol": 65.2, "LDA": 78.0, "HSE06": 68.8}, {"member": "Nd", "note": "As the cell repeats, its added Nd and Al atoms form an endless network of sites under 4 Å apart. ", "r²SCAN+rVV10": 75.5, "PBEsol": 58.5, "LDA": 66.9}, {"member": "Y", "note": "As the cell repeats, its added Y and Al atoms form an endless network of sites under 4 Å apart. ", "r²SCAN+rVV10": 69.1, "PBEsol": 58.4, "LDA": 55.2, "HSE06": 71.0}], "agreement": {"margin": 1.5, "all methods": {"on_each_member's_sign": {"agree": 3, "disagree": 0}, "on_each_pair's_order": {"agree": 1, "disagree": 1, "too_close_to_tell": 1}}, "PBEsol against r²SCAN+rVV10": {"on_each_member's_sign": {"agree": 3, "disagree": 0}, "on_each_pair's_order": {"agree": 2, "disagree": 0, "too_close_to_tell": 1}, "mean_difference": -15.0, "mean_absolute_difference_as_percent_of_the_mean_size": 19.8, "mean_absolute_difference_in_changes_between_members_as_percent_of_their_mean_size": 49.3}, "LDA against r²SCAN+rVV10": {"on_each_member's_sign": {"agree": 3, "disagree": 0}, "on_each_pair's_order": {"agree": 3, "disagree": 0}, "mean_difference": -9.0, "mean_absolute_difference_as_percent_of_the_mean_size": 11.9, "mean_absolute_difference_in_changes_between_members_as_percent_of_their_mean_size": 70.1}, "HSE06 against r²SCAN+rVV10": {"on_each_member's_sign": {"agree": 2, "disagree": 0}, "on_each_pair's_order": {"agree": 0, "disagree": 1}, "mean_difference": -5.9, "mean_absolute_difference_as_percent_of_the_mean_size": 10.3, "mean_absolute_difference_in_changes_between_members_as_percent_of_their_mean_size": 116.4}}}]}